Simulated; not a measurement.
{"material": "P6₃/mmc MoSe₂(0001) on Fm-3m K₂Te(111)", "family": "junctions of semiconductors and insulators", "design": {"substrate": "K2Te", "film": "MoSe2", "fit": 1}, "method": "One abrupt interface between two stoichiometric slabs in vacuum, at 0 K, with the film strained to the substrate. Indices are on the axes of each space group's standard setting. Each crystal was relaxed beforehand in r²SCAN+rVV10 in VASP. The learned potential PET-MAD ranked its faces and endings, and with D3 chose the arrangement, and but for magnetic metals and some other magnets set the film's thinning and inner displacements and each slab's far face, which DFT holds as they are. r²SCAN+rVV10 in our DFT code (PAW, 480 eV, dipole correction) relaxed up to 6 Å on each side of the interface, and the same atoms of each slab alone, for up to three pairs of endings. The values are those of the pair with the highest work of separation less the cost of its two cuts, which is the potential's less what the bare slabs gain in DFT. Band edges are those of the unstrained bulk crystals in HSE06, plus any spin–orbit shift from r²SCAN in VASP, lined up by the atoms' potentials in each slab's middle, and followed to the interface along any field there.", "check_against_measurements": {"summary": "The valence offsets were compared with published measurements on 103 pairs, whatever face was measured, and the conduction offsets on 40, many of them derived from measured gaps. They were 0.91 and 0.93 eV off (root mean square). Half of the valence offsets were within 0.38 eV, but 19 missed by over 1 eV, and the worst by 3.9 eV. Sorted afterwards, those with a face that is said to be made neutral by a partly filled plane, or with a warning of a field, did no better than predicting no change, and those with a gap of over 6 eV were about 1.2 eV off. The work and the dipole are unchecked. About a fifth of the library was added after this comparison: most of its magnets, ordered alloys and semimetals, every crystal of over 24 atoms, and those with Pr, Nd or a noble gas.", "properties": {"valence offset": {"bar": "missed, with a mean error in a change of 0.92 eV, against a bar of 0.35 and 1.76 for predicting no change", "least_change_taken_as_resolved": "0.95 eV"}, "conduction offset": {"bar": "missed, with a mean error in a change of 0.70 eV, against a bar of 0.35 and 1.42 for predicting no change", "least_change_taken_as_resolved": "0.95 eV"}}}, "known_limit": "Our DFT code often warns that a k-mesh, which is shifted off Γ, lacks the crystal's symmetry. For 107 bulk crystals with that warning, the HSE06 gaps were within 0.1 eV of VASP's. Its effect on the slabs is untested.", "warnings": ["Nothing tests how far the two crystals would react in time, or whether this interface could be grown. Other faces, endings or oxygen contents can give very different values."], "substrate": {"formula": "K2Te", "space_group": "Fm-3m", "lattice_lengths_A": [8.131, 8.131, 8.131], "face": "(111)", "cells_in_the_ending": 1, "outer_planes_before_relaxing": "K, Te at 1.2 Å, K at 2.3 Å", "on_the_relaxed_bare_face": "each element's outermost atom lies at a depth of 0.0 Å for K and 1.1 Å for Te", "hse06_gap_eV": 2.78, "r2scan_rvv10_gap_without_spin_orbit_coupling_eV": 2.53, "spin_orbit_coupling_included": true, "bare_ionisation_energy_eV": 3.86, "bare_electron_affinity_eV": 1.08}, "film": {"formula": "MoSe2", "space_group": "P6_3/mmc", "lattice_lengths_A": [3.31, 3.31, 13.126], "face": "(0001)", "cells_in_the_ending": 1, "outer_planes_before_relaxing": "Se, Mo at 1.7 Å", "on_the_relaxed_bare_face": "each element's outermost atom lies at a depth of 0.0 Å for Se and 1.7 Å for Mo", "note": "The lattice lengths are the unstrained crystal's, and the bare levels the strained film's.", "hse06_gap_eV": 1.4, "r2scan_rvv10_gap_without_spin_orbit_coupling_eV": 1.0, "spin_orbit_coupling_included": true, "bare_ionisation_energy_eV": 5.41, "bare_electron_affinity_eV": 4.01}, "fit": "3 cells of MoSe₂(0001) on 1 of K₂Te(111), with [01-10] along [10-1], in 28.6 Å² and 48 atoms; the film is strained by +0.3% and +0.3% in the plane and +0.3% along its normal", "values": {"valence_offset_eV": -0.6, "conduction_offset_eV": -1.98, "work_of_separation_J_per_m2": 0.27, "shortest_distance_across_A": 3.49, "interface_dipole_eV": 0.95, "alignment": "staggered (type II), with the lower conduction edge in MoSe₂ and the higher valence edge in K₂Te"}, "standard_errors": {}, "definitions": {"valence_offset_eV": "The film's valence edge less the substrate's.", "conduction_offset_eV": "The film's conduction edge less the substrate's.", "work_of_separation_J_per_m2": "The energy to part the interface into two relaxed slabs, with the film still strained.", "shortest_distance_across_A": "The shortest distance between an atom of the substrate and one of the film.", "interface_dipole_eV": "How far joining raises the film's levels against the substrate's, from where a common vacuum level puts them."}, "search": ["the learned potential PET-MAD, with D3's dispersion, relaxed 32 placings, and has a work of separation of 0.36 J/m² for this one", "K₂Te ends, before relaxing and in one cell of its face, in K, Te at 1.2 Å, K at 2.3 Å", "MoSe₂ ends, before relaxing and in one cell of its face, in Se, Mo at 1.7 Å"], "other_endings": [], "bonding": "shortest distance across 3.49 Å (Se–K, the film's atom first); contacts within 1.17 times their covalent radii and 0.7 Å of both atoms' shortest: Se–K 10.5 per nm² at 3.49–3.50 Å", "structure": {"cell_A": [[5.75, 0.0, 0.0], [-2.875, 4.979, 0.0], [0.0, 0.0, 56.0]], "symbols": "K Te K K Te K K Te K K Te K Se Mo Se Se Mo Se Se Mo Se Se Mo Se Se Mo Se Se Mo Se Se Mo Se Se Mo Se Se Mo Se Se Mo Se Se Mo Se Se Mo Se", "substrate_atoms": 12, "positions_from_the_learned_potential_A": [[-0.0, 3.32, 6.85], [0.0, 0.0, 7.95], [2.88, 1.67, 9.17], [0.0, 0.0, 11.5], [2.87, 1.66, 12.67], [0.0, 3.32, 13.85], [2.87, 1.66, 16.19], [0.0, 3.32, 17.37], [0.0, 0.0, 18.54], [0.01, 3.32, 20.94], [0.02, 0.0, 21.99], [2.91, 1.66, 23.2], [3.87, 0.02, 49.15], [1.95, 3.34, 47.5], [3.87, 0.02, 45.86], [1.95, 3.33, 42.56], [3.86, 0.01, 40.9], [1.95, 3.33, 39.25], [3.86, 0.02, 35.99], [1.94, 3.34, 34.33], [3.86, 0.02, 32.67], [1.94, 3.34, 29.44], [3.86, 0.02, 27.79], [1.94, 3.34, 26.14], [1.0, 1.68, 49.15], [1.95, 0.02, 47.5], [1.0, 1.68, 45.86], [1.95, 0.01, 42.56], [0.99, 1.67, 40.9], [1.95, 0.01, 39.25], [0.99, 1.68, 35.99], [1.94, 0.02, 34.33], [0.99, 1.68, 32.67], [1.94, 0.02, 29.44], [0.98, 1.68, 27.79], [1.94, 0.02, 26.15], [-1.88, 3.34, 49.15], [-0.92, 1.68, 47.5], [-1.88, 3.34, 45.86], [-0.93, 1.67, 42.56], [-1.89, 3.33, 40.9], [-0.93, 1.67, 39.25], [-1.89, 3.34, 35.99], [-0.93, 1.68, 34.33], [-1.89, 3.34, 32.67], [-0.94, 1.68, 29.44], [-1.9, 3.34, 27.79], [-0.93, 1.68, 26.14]], "relaxed_positions_A": [[-0.0, 3.32, 6.85], [0.0, 0.0, 7.95], [2.88, 1.67, 9.17], [0.0, 0.0, 11.5], [2.87, 1.66, 12.67], [0.0, 3.32, 13.85], [2.87, 1.66, 16.19], [0.0, 3.32, 17.37], [0.0, 0.0, 18.54], [0.01, 3.32, 20.9], [0.01, 0.0, 22.1], [2.89, 1.66, 23.18], [3.87, 0.02, 49.14], [1.95, 3.34, 47.49], [3.87, 0.02, 45.84], [1.94, 3.33, 42.54], [3.86, 0.02, 40.88], [1.94, 3.34, 39.23], [3.86, 0.02, 35.97], [1.94, 3.34, 34.31], [3.86, 0.02, 32.66], [1.94, 3.34, 29.41], [3.86, 0.02, 27.76], [1.94, 3.34, 26.1], [0.99, 1.68, 49.14], [1.95, 0.02, 47.49], [0.99, 1.68, 45.84], [1.94, 0.01, 42.54], [0.98, 1.68, 40.88], [1.94, 0.02, 39.23], [0.98, 1.68, 35.97], [1.94, 0.02, 34.31], [0.98, 1.68, 32.66], [1.94, 0.02, 29.41], [0.98, 1.68, 27.76], [1.94, 0.02, 26.1], [-1.88, 3.34, 49.14], [-0.93, 1.68, 47.49], [-1.88, 3.34, 45.84], [-0.93, 1.67, 42.54], [-1.89, 3.34, 40.88], [-0.93, 1.68, 39.23], [-1.89, 3.34, 35.97], [-0.93, 1.68, 34.31], [-1.89, 3.34, 32.66], [-0.93, 1.68, 29.41], [-1.89, 3.34, 27.76], [-0.93, 1.68, 26.1]], "largest_force_eV_per_A": 0.017}, "run_times": ["structure search with the learned potential PET-MAD and D3 (48 atoms): 104 s on 16 vCPUs (AMD EPYC).", "r²SCAN+rVV10 potentials and edges of a bulk crystal in our DFT code, 2 runs (3 to 6 atoms): 5 to 7 s each on 16 vCPUs (AMD EPYC).", "HSE06 band edges of a bulk crystal in our DFT code, 2 runs (3 to 6 atoms): 6 to 9 s each on 16 vCPUs (AMD EPYC).", "r²SCAN+rVV10 relaxation of a slab in our DFT code, 3 runs (12 to 48 atoms): 41 to 471 s each on 16 vCPUs (Intel Xeon).", "r²SCAN+rVV10 single point of a slab in our DFT code, 3 runs (12 to 48 atoms): 9 to 140 s each on 16 vCPUs (Intel Xeon)."]}